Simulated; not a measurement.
{"formula": "Rb2ZrAs2S6", "space_group": "P-3", "property": "lattice thermal conductivity", "of": {"temperature_K": 300}, "method": {"name": "the phonons' Boltzmann equation with three-phonon, four-phonon and isotope scattering, and wave-like tunnelling between branches, on forces from r²SCAN+rVV10", "program": "The DFT code, phono3py 4.13 and FourPhonon 1.3, with our own scripts for the force constants", "known_error": "In our test of r²SCAN near 300 K on 44 crystals that are bonded in three dimensions, it lay typically 13% above single crystals' measured values and 50% above polycrystals', and one in ten was off by a factor of 2."}, "notes": ["The crystal is taken as perfectly ordered, and any mixing of its elements on one kind of site, as in a solid solution, would usually lower the conductivity, and greatly if their masses differ widely.", "The conductivity is a mean over directions, for the perfect lattice as it is at 0 K, whether or not that survives to this temperature.", "The force constants were fitted to the forces in 128 randomly displaced supercells, with Born charges found by perturbation theory with r²SCAN.", "The strongest bonds set the cubic forces' share, which says little of a loosely held atom.", "The carriers' medians are weighted by the heat that each mode carries, and that of the free path needn't be the product of the other two. These medians follow whichever modes still carry the heat, so more scattering can raise them.", "Branches are counted from the lowest at each wavevector.", "The phonons' mesh has 729 wavevectors, and a listed mode's share of the heat is that of all its equivalent wavevectors together. The modes nearest Γ also stand for the longer waves that the mesh misses, so their shares, and those of the lowest frequencies, depend on the mesh. The four-phonon rates are sampled at random, so the lifetime and share of a mode that is scattered mostly that way can be far off.", "Tunnelling between branches is in the conductivity, and is left out of the shares of the heat and of the medians.", "Wavevectors q are in the reciprocal axes of the conventional cell.", "The remaining notes are on the crystal's structure and ground state.", "The gap in r²SCAN+rVV10 is typically 20 to 30% too narrow, by our tests."], "values": {"conductivity_W_per_m_K": 1.1, "conductivity_by_axis_W_per_m_K": {"a": 1.3, "b": 1.3, "c": 0.7}, "isotopically_pure_conductivity_W_per_m_K": 1.1, "conductivity_in_100_nm_grains_W_per_m_K": 0.92, "conductivity_by_axis_within_one_100_nm_grain_W_per_m_K": {"a": 1.1, "b": 1.1, "c": 0.59}, "frequency_below_which_heat_is_carried_in_100_nm_grains_cm-1": {"50%": 41, "90%": 127}, "percent_of_heat_by_the_lowest_three_branches_in_100_nm_grains": 57, "lattice_thermal_diffusivity_mm2_per_s": 0.76, "isochoric_heat_capacity_MJ_per_m3_K": 1.42, "heat_carriers": {"median_free_path_nm": 8.1, "median_speed_km_per_s": 1.8, "median_lifetime_ps": 4.4, "percent_of_heat_capacity_that_carries_half_the_heat": 1.2}, "frequency_below_which_heat_is_carried_cm-1": {"50%": 35, "90%": 107}, "percent_of_heat_by_frequency_cm-1": {"0 to 20": 19, "20 to 40": 37, "40 to 60": 16, "60 to 80": 11, "80 to 100": 6, "100 to 120": 3, "120 to 140": 2, "140 to 160": 1, "160 to 180": 1, "over 180": 5}, "percent_of_heat_by_branch": {"1": 18, "2": 23, "3": 23, "4": 6, "5": 4, "6": 3, "7 to 33": 22}, "modes_that_carry_the_most_heat": [{"branch": 3, "at": "q = (1/9, 0, 0)", "equivalent_wavevectors": 6, "frequency_cm-1": 30, "speed_km_per_s": 4.4, "lifetime_ps": 15, "percent_of_heat": 7.6}, {"branch": 2, "at": "q = (1/9, 0, 0)", "equivalent_wavevectors": 6, "frequency_cm-1": 16, "speed_km_per_s": 2.4, "lifetime_ps": 30, "percent_of_heat": 4.4}, {"branch": 3, "at": "q = (0, 1/9, 1/9)", "equivalent_wavevectors": 6, "frequency_cm-1": 32, "speed_km_per_s": 4.1, "lifetime_ps": 12, "percent_of_heat": 4.0}, {"branch": 3, "at": "q = (1/9, 0, 1/9)", "equivalent_wavevectors": 6, "frequency_cm-1": 34, "speed_km_per_s": 4.0, "lifetime_ps": 8.8, "percent_of_heat": 2.9}, {"branch": 1, "at": "q = (1/9, 0, 0)", "equivalent_wavevectors": 6, "frequency_cm-1": 12, "speed_km_per_s": 1.9, "lifetime_ps": 29, "percent_of_heat": 2.8}, {"branch": 1, "at": "q = (1/9, 0, 1/9)", "equivalent_wavevectors": 6, "frequency_cm-1": 17, "speed_km_per_s": 2.0, "lifetime_ps": 26, "percent_of_heat": 2.1}, {"branch": 2, "at": "q = (0, 1/9, 1/9)", "equivalent_wavevectors": 6, "frequency_cm-1": 20, "speed_km_per_s": 2.3, "lifetime_ps": 17, "percent_of_heat": 1.9}, {"branch": 1, "at": "q = (0, 1/9, 1/9)", "equivalent_wavevectors": 6, "frequency_cm-1": 18, "speed_km_per_s": 2.3, "lifetime_ps": 18, "percent_of_heat": 1.9}], "heat_capacity_weighted_anharmonic_linewidth_percent_of_frequency": 3.7, "cubic_forces_at_classical_thermal_displacements_percent_of_harmonic": 20, "four_phonon_percent_of_heat_carrying_phonons_scattering": 17, "tunnelling_percent_of_conductivity": 19}, "structure": {"cell": {"a": 6.787, "c": 7.41}, "sites": [["Rb", "2d", "1/3", "2/3", 0.4084], ["Zr", "1a", 0, 0, 0], ["As", "2d", "1/3", "2/3", 0.9351], ["S", "6g", 0.1088, 0.3377, 0.7852]], "relaxed_in": "r²SCAN+rVV10", "starting_structure": "a guess, made by putting other elements into another crystal's structure, and relaxing or resizing it with learned potentials"}, "ground_state": {"method": "r²SCAN+rVV10", "program": "dft", "energy_above_hull_meV_per_atom": 0, "magnetic_order": "none"}, "notes_on_the_results": {"notes": ["The conductivity would be 19% higher without four-phonon scattering, and unchanged in the relaxation-time approximation.", "Our own correction for the longest sound waves, which phono3py's mesh samples poorly, gives 11% of the conductivity.", "The grains' walls are taken to scatter every phonon. The conductivity in grains includes 0.21 W/(m K) of tunnelling, which was calculated again with the walls' scattering added to the modes' widths. The values by axis within one grain include tunnelling.", "Tunnelling isn't calculated again for the mean values without four-phonon scattering and with one isotope of each element, but is held at 0.21 W/(m K).", "By the fitted force constants, the lowest optical mode at Γ is 53 cm⁻¹, with 46% of its kinetic energy on S and 45% on Rb; and the lowest mode of the waves that double the cell, at M, is 21 cm⁻¹, moving the atoms mostly perpendicular to c, with 49% of its kinetic energy on Rb and 37% on S. Under 40 cm⁻¹ the fit can be off by tens of cm⁻¹, and can hide a weak instability. A mode can be low because its atoms are heavy, so these shares needn't show which atom is held most loosely.", "A separate calculation of its harmonic spectrum, by frozen waves, found no imaginary mode at its own wavevectors."]}, "run_times": {"this_property": ["Drawing of randomly displaced supercells: 2 s on 4 vCPUs (AMD EPYC).", "r²SCAN+rVV10 single point, 132 runs: from 6 s (33 atoms, 2×2×2 k-mesh) to 38 s (55 atoms, 6 k-points) on 16 vCPUs (Intel Xeon), summing to 32 min.", "r²SCAN DFPT permittivity and Born charges with their ground state (11 atoms, 4×4×4 k-mesh, further k-points of its own for the field's response): 17 s on 16 vCPUs (Intel Xeon).", "phono3py and FourPhonon, phonon Boltzmann transport with three-phonon scattering and randomly sampled four-phonon processes, after a fit of force constants to given forces (11 atoms, 729 three-phonon q-points): 4.2 min on 16 vCPUs (AMD EPYC).", "Together these used 9.7 vCPU-hours."]}}